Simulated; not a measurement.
{"formula": "AsOF3", "space_group": "P1", "property": "band gap", "method": {"name": "HSE06, without phonons or spin–orbit coupling, but for the values that name the coupling", "program": "dft"}, "caution": "The crystal's structure or ground state is in some doubt; see the notes after the results.", "structure": {"cell": {"a": 5.243, "b": 5.217, "c": 5.27, "alpha": 87.98, "beta": 89.53, "gamma": 118.24}, "sites": [["As", "1a", 0, 0, 0], ["As", "1a", 0.4631, 0.8789, 0.6945], ["O", "1a", 0.1859, 0.7917, 0.8968], ["O", "1a", 0.6999, 0.7674, 0.7862], ["F", "1a", -0.1579, 0.7373, 0.237], ["F", "1a", 0.2812, 0.2141, 0.1847], ["F", "1a", 0.6341, 0.2287, 0.5958], ["F", "1a", 0.3281, 0.7146, 0.4262], ["F", "1a", 0.7966, 0.168, 0.0846], ["F", "1a", 1.1552, 0.2447, 0.7416]], "relaxed_in": "r²SCAN+rVV10", "starting_structure": "a guess, made by putting other elements into another crystal's structure, and relaxing or resizing it with learned potentials"}, "values": {"band_gap_eV": 5.9, "gap_type": "direct", "valence_top_at": "Γ", "conduction_bottom_at": "Γ", "least_direct_gap_eV": 5.9, "band_gap_with_spin_orbit_eV": 5.9}, "ground_state": {"method": "r²SCAN+rVV10", "program": "dft", "energy_above_hull_meV_per_atom": 6, "band_gap_eV": 4.47, "magnetic_order": "none"}, "notes_on_the_results": {"notes": ["Spin–orbit coupling doesn't change the gap in r²SCAN on this structure, and so is taken not to change HSE06's.", "The remaining notes are on the crystal's structure and ground state.", "The crystal's relaxation moved far from the starting structure.", "The crystal lies 6 meV per atom above another structure of this formula, one from our own calculations in space group P-1, made of separate As₄O₄F₁₂ molecules."], "on_the_method": {"known_error": "In our tests on crystals other than halides to which it gave 4 to 6 eV, HSE06 missed 14 measured band gaps by 0.4 eV on average, nearly always too narrow, and 28 edges of absorption by as much, either way."}}, "run_times": {"this_property": ["HSE06 single point with band energies (10 atoms, 48 k-points, bands at 4 k-points): 19 s on 16 vCPUs (AMD EPYC).", "r²SCAN single point (10 atoms, 90 k-points): 9 s on 4 vCPUs (AMD EPYC).", "r²SCAN single point (10 atoms, 7×7×7 k-mesh): 11 s on 16 vCPUs (AMD EPYC).", "r²SCAN single point with band energies (10 atoms, 90 k-points, bands at 258 k-points): 13 s on 16 vCPUs (AMD EPYC).", "r²SCAN single point with band energies (10 atoms, 90 k-points, bands at 7 k-points): 11 s on 4 vCPUs (AMD EPYC).", "r²SCAN+SOC single point with band energies (10 atoms, 90 k-points, with a search for the band edges over many further k-points): 24 s on 16 vCPUs (AMD EPYC).", "Together these used 19 vCPU-minutes.", "Of these, the runs added for a study of the band edges with spin–orbit coupling (methods run: r²SCAN, r²SCAN+SOC) used 14 vCPU-minutes.", "A calculation may also rest on runs that weren't added for it."]}}